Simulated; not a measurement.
{"reaction": "WCl5 + Zn(C2H5)2 → W(C2H5)Cl4 + Zn(C2H5)Cl", "what": "Exchange of ligands in the gas: Cl on W changes places with C2H5 on the Zn of Zn(C2H5)2.", "about": "One reaction of two uncharged molecules in the gas. The first is a precursor for atomic layer or chemical vapour deposition, a fragment of one or the product of its earlier exchanges, and the other a co-reactant, etchant, by-product or radical that it may meet. Such reactions run where doses overlap, and are only analogues of those on a surface. The reaction was listed by rule, so the same pair may react faster in another way, and its molecules may never have been made. Each is taken as a monomer, though some, such as BH3 and many of Al's, dimerise. Formulas show which atoms are joined, and no multiple bonds.", "method": {"program": "PySCF 2.15.1, in Gaussian basis sets with density fitting. Elements beyond Kr have scalar-relativistic core potentials, and lighter ones no relativity.", "search": "The learned potential OrbMol-v2 searched each molecule's shapes, conformers and spins. It sought the path from random guesses with the bonds half made, and by drawing the free molecules together, and followed each saddle down on both sides. Isomers of one complex are taken to interconvert freely.", "structures": "The lowest few forms of each molecule and the lowest path's saddles were relaxed in ωB97X-D3(BJ), in def2-TZVP with def2-SVP on C and H. So were that path's intermediates, and the reactants' complex and the deepest one where the potential binds them by over 34 kJ/mol, in one whole spin. That functional also gave the harmonic vibrations (by finite differences), the dipoles, the Mayer bond orders and the Hirshfeld charges, whose free atoms are spherical, spin-restricted Hartree–Fock ones. A structure that is marked as repeated is ωB97X-V's instead, as are its vibrations.", "energies": "Single points on those structures in def2-TZVPD, with no counterpoise correction. ωB97M-V is the main method, and each molecule has the spin that is lowest in it. Open shells are unrestricted, and so is a singlet saddle, pair's complex or molecule with a partly filled d shell, where ωB97X-D3(BJ) finds that lower. Those states were tested for stability only in that functional, from which the others start. The d⁰ molecules of Cr, Ru and Os were tested too, unless a doubt says otherwise, but are taken as open shells only where all four functionals prefer that by 8 kJ/mol or more, since exact exchange favours it. Other singlet molecules are restricted and untested. r²SCAN has no exact exchange, and usually puts barriers too low. Spin–orbit coupling is left out, but for the levels of free O, OH and halogen atoms, which are from separate first-order PBE0 runs in our DFT code.", "CCSD(T)": "On restricted Hartree–Fock orbitals with a frozen core, in def2-TZVPP, plus MP2's change on going to def2-QZVPP. It isn't extrapolated to a complete basis. Transition metals' outer s and p shells, and the d shells of Ga to Br and In to I, are correlated in these valence bases with no counterpoise correction, which overbinds their saddles and complexes (by up to 26 kJ/mol, or 39%, in a few tests in MP2).", "thermal_terms": "Ideal gases at 1 bar, of rigid rotors with unscaled harmonic vibrations, each in one conformer. The entropy of modes under about 100 cm⁻¹ is damped by Grimme's formula. All the methods share these terms.", "rates": "Transition-state theory from the free reactants over each saddle, with Eckart's tunnelling. That is in series with their meeting, as hard spheres 5 Å across, and with the products' parting, by detailed balance with such a meeting (or for a single product, with its falling apart at kT/h). They're forward rates, in the limit of high pressure, with any complex in a steady state. An error of 10 kJ/mol changes one eightfold at 300 °C. The shared entropies' error can be tenfold too, and isn't in the spread."}, "known_errors": ["Against measurements on small molecules, ωB97M-V missed three of our five marks. Its reaction enthalpies are off by 7 kJ/mol on average (8%) in 27 cases with no transition metal, which passed, and by 20 (24%) in 14 with one, which missed. Its 16 rates of abstraction are off threefold on average, which passed. Its 12 other rates are off twentyfold, and their changes between like cases by 106%, which missed. The worst are its only two of transition metals: Ti(NMe2)4 with NH3 is ten million times too slow, for no known reason, and Fe(CO)4 with H2, which changes spin, 20,000 times too fast. Its 20 activation energies are off by 7 kJ/mol (42%), which missed. In that order CCSD(T), which lacks that Ti case, is off by 6%, 16%, elevenfold, eightfold and 21%. Four more cases have no calculated rate. Nearly all the rates are of silanes and germanes, and none is of Mo, W, Ru, Rh or Ir, nor of an exchange between centres, a silylation, an addition to an oxo or a transfer of O.", "In 47 random cases with a rate, most of them small, a separate search from other random starts gave one over ten times higher in 1 (2%), by 300,000 times, and over ten times lower in 2.", "DFT refines only the potential's lowest saddle for a stage, unless that fails. "], "molecules": {"WCl5": {"spin": "doublet", "reacting_bonds": ["W–Cl 2.30 Å, order 1.10"], "charges_e": ["W +0.51"], "dipole_D": 0.77, "symmetry_number": 6}, "Zn(C2H5)2": {"spin": "singlet", "reacting_bonds": ["Zn–C 1.96 Å, order 0.97"], "charges_e": ["Zn +0.48"], "dipole_D": 0.13, "symmetry_number": 2}, "W(C2H5)Cl4": {"spin": "doublet", "reacting_bonds": ["W–C 2.08 Å, order 1.05"], "charges_e": ["W +0.52"], "dipole_D": 2.34, "symmetry_number": 1}, "Zn(C2H5)Cl": {"spin": "singlet", "reacting_bonds": ["Zn–Cl 2.11 Å, order 1.02"], "charges_e": ["Zn +0.50"], "dipole_D": 2.61, "symmetry_number": 1}}, "reaction_enthalpy_at_298_K_kJ_mol": {"ωB97M-V": -89.1, "PW6B95-D3(BJ)": -83.9, "PBE0-D3(BJ)": -84.2, "r²SCAN-D4": -79.6, "CCSD(T)": -85.6, "range": "9.5 kJ/mol, 11% of their mean size", "signs": "agree"}, "of_which_zero_point_kJ_mol": 3.4, "reaction_entropy_at_298_K_J_mol_K": 0.8, "ωB97M-V_reaction_free_energy_at_1_bar_kJ_mol": {"100 °C": -89.7, "200 °C": -90.3, "300 °C": -91.0, "400 °C": -91.8}, "paths": [{"whole_spin": "doublet", "tries": 176, "path": "The lowest found. A lower one may exist.", "stages": [{"saddle_between": "the reactants' complex and the products' complex, by descents in DFT", "imaginary_mode_cm-1": "29i", "enthalpy_over_the_free_reactants_at_298_K_kJ_mol": {"ωB97M-V": -23.9, "PW6B95-D3(BJ)": -28.9, "PBE0-D3(BJ)": -23.4, "r²SCAN-D4": -24.5, "range": "5.5 kJ/mol, 22% of their mean size", "signs": "agree"}, "of_which_zero_point_kJ_mol": 3.4, "entropy_at_298_K_J_mol_K": -189.9, "parting": ["W–Cl 2.32 Å, order 1.02", "Zn–C 1.97 Å, order 0.94"], "forming": ["W–C 3.71 Å, order 0.05", "Zn–Cl 2.92 Å, order 0.09"], "charge_on_the_first_reactants_atoms_e": 0.15, "spin_on_them": 0.99, "structure_Å": "W 0.00 0.00 0.00; Cl -1.71 -0.90 1.10; Cl 1.19 -1.95 0.19; Cl 1.45 1.04 1.33; Cl 0.60 0.11 -2.16; Cl -1.17 1.99 -0.24; Zn -2.13 1.22 -2.90; C -1.56 2.90 -3.74; H -1.87 2.88 -4.80; H -2.14 3.71 -3.27; C -0.06 3.23 -3.64; H 0.18 4.21 -4.09; H 0.56 2.48 -4.17; H 0.29 3.26 -2.60; C -2.92 -0.46 -2.25; H -3.22 -1.07 -3.13; H -2.16 -1.09 -1.75; C -4.13 -0.27 -1.32; H -3.88 0.36 -0.45; H -4.53 -1.22 -0.93; H -4.95 0.24 -1.85"}], "lowest_complexes_found": [{"what": "the reactants' complex", "enthalpy_over_the_free_reactants_at_298_K_kJ_mol": {"ωB97M-V": -23.6, "PW6B95-D3(BJ)": -27.4, "PBE0-D3(BJ)": -23.1, "r²SCAN-D4": -23.4, "range": "4.3 kJ/mol, 18% of their mean size", "signs": "agree"}, "entropy_at_298_K_J_mol_K": -170.4, "parting": ["W–Cl 2.31 Å, order 1.02", "Zn–C 1.97 Å, order 0.96"], "forming": ["W–C 3.95 Å, order 0.02", "Zn–Cl 2.94 Å, order 0.08"], "charge_on_the_first_reactants_atoms_e": 0.16, "spin_on_them": 0.99}]}], "rates": {"°C": [100, 200, 300, 400], "log10_rate_constant_cm3_per_molecule_and_s": {"ωB97M-V": [-13.1, -13.7, -14.0, -14.3], "PW6B95-D3(BJ)": [-12.4, -13.1, -13.6, -13.9], "PBE0-D3(BJ)": [-13.1, -13.7, -14.1, -14.3], "r²SCAN-D4": [-13.0, -13.6, -14.0, -14.2], "range": [0.7, 0.6, 0.5, 0.4]}, "ωB97M-V_log10_chance_per_collision": [-3.4, -4.1, -4.5, -4.8], "ωB97M-V_limited_at_300_°C_by": "a saddle", "ωB97M-V_tunnelling_factor_at_the_highest_saddle": [1.0, 1.0, 1.0, 1.0]}, "doubts": ["An open 5d shell has strong spin–orbit coupling, which is left out, and can move these energies by tens of kJ/mol.", "Some of these results are doubtful; see the notes after them."], "notes_on_the_results": {"doubts": ["Its highest saddle lies below the free reactants in electronic energy, where transition-state theory overstates the rate. No barrier was sought on the way into the complex before it."]}, "run_times": ["search over shapes, conformers and spins, with the learned potential OrbMol-v2, 4 runs (6 to 15 atoms): 19 to 42 s each on 4 vCPUs (AMD EPYC).", "ωB97X-D3(BJ) relaxations and vibrations, and single points in four functionals, in PySCF (6 atoms): 1,793 s on 16 vCPUs (AMD EPYC).", "ωB97X-D3(BJ) relaxations and vibrations, and single points in four functionals, in PySCF, 2 runs (12 to 15 atoms): 303 to 1,223 s each on 8 vCPUs (AMD EPYC).", "ωB97X-D3(BJ) relaxations and vibrations, and single points in four functionals, in PySCF (9 atoms): 205 s on 4 vCPUs (AMD EPYC).", "search for a reaction's path, with the learned potential OrbMol-v2, 2 runs (21 atoms): 450 to 681 s each on 16 vCPUs (AMD EPYC, Intel Xeon).", "ωB97X-D3(BJ) saddle search and vibrations, and single points in four functionals, in PySCF (21 atoms): 24,889 s on 16 vCPUs (AMD EPYC).", "ωB97X-D3(BJ) relaxation of a complex, its vibrations, and single points in four functionals, in PySCF, 2 runs (21 atoms): 6,975 to 7,009 s each on 16 vCPUs (AMD EPYC, Intel Xeon).", "ωB97X-V relaxation of a complex, its vibrations, and single points in four functionals, in PySCF (21 atoms): 6,604 s on 32 vCPUs (AMD EPYC).", "CCSD(T) in a triple-zeta basis, and MP2 in that and a quadruple-zeta one, in PySCF, 2 runs (6 to 15 atoms): 1,568 to 5,439 s each on 16 vCPUs (AMD EPYC).", "CCSD(T) in a triple-zeta basis, and MP2 in that and a quadruple-zeta one, in PySCF (12 atoms): 12,731 s on 32 vCPUs (AMD EPYC).", "CCSD(T) in a triple-zeta basis, and MP2 in that and a quadruple-zeta one, in PySCF (9 atoms): 350 s on 8 vCPUs (AMD EPYC)."]}